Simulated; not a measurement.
{"formula": "Ba3Al10GeO20", "space_group": "C2/m", "property": "surface energy and band edges", "of": {"face": "(0 0 1)", "terminations": ["Ba, with O at 0.62 Å, 2 O at 0.88 Å and 2 Al at 1.17 Å beneath it as cut", "O, with 2 Al at 0.59 Å, 2 O at 0.73 Å and 2 Al at 1.41 Å beneath it as cut"]}, "method": {"name": "r²SCAN on a slab", "program": "dft"}, "notes": ["The cut isn't flat, but goes round some atoms.", "The cut breaks 11.3 Ba–O (2.67 to 3.16 Å), 6.8 Al–O (1.80 to 1.92 Å) and 1.1 Ge–O (1.86 Å) bonds per nm², for the two new faces together.", "The slab's two sides differ, so its energy and stress are their means, and any pair of numbers is in the order of the terminations.", "The slab is bare and stoichiometric. A learned potential (PET-OMat) chose its cut.", "The remaining notes are on the crystal's structure and ground state.", "The gap in r²SCAN is typically 20 to 30% too narrow, by our tests."], "caution": "Some of these results are doubtful; see the notes after them.", "values": {"mean_surface_energy_J_per_m2": null, "ionisation_energy_eV": null, "electron_affinity_eV": null}, "structure": {"cell": {"a": 15.6, "b": 11.344, "c": 4.956, "beta": 107.66}, "sites": [["Ba", "2a", 0, 0, 0], ["Ba", "4i", 0.2785, 0, 0.2527], ["Al", "4h", 0, 0.366, 0.5], ["Al", "8j", 0.1359, 0.2888, 0.1656], ["Al", "8j", 0.1466, 0.14, 0.6609], ["Ge", "2b", 0, 0.5, 0], ["O", "4i", 0.1056, 0, 0.5364], ["O", "4i", 0.4376, 0, 0.6157], ["O", "8j", 0.0693, 0.3809, 0.8922], ["O", "8j", 0.0855, 0.2569, 0.4387], ["O", "8j", 0.138, 0.1526, 0.0039], ["O", "8j", 0.2392, 0.3572, 0.3091]], "relaxed_in": "r²SCAN", "starting_structure": "a guess, made by putting other elements into another crystal's structure, and relaxing or resizing it with learned potentials", "slab": {"atoms": 170, "thickness_A": 23.6, "surface_cell": {"a": 9.64, "b": 9.64, "gamma": 108.0}}}, "ground_state": {"method": "r²SCAN", "program": "dft", "energy_above_hull_meV_per_atom": 0, "magnetic_order": "none"}, "notes_on_the_results": {"notes": ["As cut, the slab has an electric field inside, from a polar cut or from charge that passes between its sides, and it wasn't relaxed. Another termination of this face needn't have one. Such a field tilts a slab's levels, and makes its energy depend on its thickness. So its figures are unreliable, and none is given as a value."], "on_the_method": {"known_error": "None applies, since it gives no value."}}, "run_times": {"this_property": ["The learned potential PET-OMat, first guess at the structure, which DFT may not use (34 atoms): 14 s on 4 vCPUs (AMD EPYC).", "The learned potential PET-OMat, screening and relaxations of candidate slabs, 5 runs: from 96 s (at most 128 atoms, 1 face) to 13 min (at most 128 atoms, 13 faces) on 16 vCPUs (AMD EPYC), summing to 26 min.", "r²SCAN single point, 24 runs: from 8 s (34 atoms, 45 k-points) to 6.1 min (170 atoms, 36 k-points, cell with vacuum) on 16 vCPUs (AMD EPYC), summing to 37 min.", "r²SCAN relaxation in a fixed cell, 4 runs (8 k-points, cell with vacuum): from 34 s (68 atoms, 6 steps) to 61 s (68 atoms, 8 steps) on 16 vCPUs (AMD EPYC), summing to 3.5 min.", "r²SCAN single point with band energies, 2 runs (102 atoms, 10 k-points, cell with vacuum): 75 s (bands at 18 k-points) and 97 s (bands at 22 k-points) on 16 vCPUs (AMD EPYC).", "r²SCAN single point with band energies (34 atoms, 18 k-points, bands at 1 k-point): 13 s on 4 vCPUs (AMD EPYC).", "HSE06 single point with band energies (34 atoms, 18 k-points, bands at 1 k-point): 19 s on 16 vCPUs (AMD EPYC).", "HSE06 single point, 2 runs (68 atoms, cell with vacuum): 43 s (3 k-points) and 84 s (6 k-points) on 16 vCPUs (AMD EPYC).", "Together these used 19 vCPU-hours.", "These runs were for 7 cuts of its faces together."]}}